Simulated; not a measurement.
{"material": "P6₃/mmc Nb₄AlC₃(0001) on R-3c Al₂O₃(0001)", "family": "metals on semiconductors and insulators", "design": {"substrate": "Al2O3", "film": "Nb4AlC3", "fit": 1}, "method": "One abrupt interface between two stoichiometric slabs in vacuum, at 0 K, with the film strained to the substrate. Indices are on the axes of each space group's standard setting. Each crystal was relaxed beforehand in r²SCAN+rVV10 in VASP. The learned potential PET-MAD ranked its faces and endings, and with D3 chose the arrangement, and but for magnetic metals and some other magnets set the film's thinning and inner displacements and each slab's far face, which DFT holds as they are. r²SCAN+rVV10 in our DFT code (PAW, 480 eV, dipole correction) relaxed up to 6 Å on each side of the interface, and the same atoms of each slab alone, for up to three pairs of endings. The values are those of the pair with the highest work of separation less the cost of its two cuts, which is the potential's less what the bare slabs gain in DFT. Band edges are those of the unstrained bulk crystals in HSE06, plus any spin–orbit shift from r²SCAN in VASP, lined up by the atoms' potentials in each slab's middle, and followed to the interface along any field there.", "check_against_measurements": {"summary": "The barriers were compared with published measurements on 249 pairs, whatever face was measured and with a pair's two barriers related by its measured gap, and were 0.45 eV off for electrons and 0.53 for holes (root mean square), with the largest misses on wide gaps. Their differences between two substrates under one metal beat predicting none, though for electrons only narrowly without the gaps of over 5 eV, but those between two metals on one substrate didn't: they were 0.44 eV off against 0.38, though 70% of those measured at 0.2 eV or more had the right sign. The works were compared with those of 62 pairs, mostly from liquid drops on ceramics or glass and then raised by 28% (the median by which the solid metals' calculated surface energies exceed their liquids' measured surface tensions), and were 0.76 J/m² too high on average, most of all on nitrides, SiC and diamond, and their differences were worse than predicting none (1.04 against 0.54 J/m²). The dipole is unchecked. Where two metals' barriers were calculated to differ by 0.65 eV or more, the measured difference was typically a third of that, so a ranking of metals is the calculation's, and may not hold in real contacts. The 25 electron barriers that were calculated at 0.6 eV or less, with 1.5 eV or more for holes, were 0.5 eV too low on average. About a fifth of the library was added after this comparison: most of its magnets, ordered alloys and semimetals, every crystal of over 24 atoms, and those with Pr, Nd or a noble gas. Eleven electron barriers with those metals, seven of them Cr's, were then 0.77 eV off, or 0.43 without Cr on BN, which was 2.2 eV too low. Three more were stopped unfinished.", "properties": {"electron barrier": {"bar": "missed, with an error in a change of substrate of 0.63 eV, against a bar of 0.40 and 1.31 for predicting no change", "least_change_taken_as_resolved": "0.65 eV"}, "hole barrier": {"bar": "missed, with an error in a change of substrate of 0.80 eV, against a bar of 0.40 and 1.71 for predicting no change", "least_change_taken_as_resolved": "0.8 eV"}}, "failed": {"a barrier's change between two metals on one substrate": "an error of 0.44 eV, against a bar of 0.40 and 0.38 for predicting no change", "work of separation": "an error in a change of 1.04 J/m², against a bar of 0.45 and 0.54 for predicting no change"}}, "known_limit": "Against measurements of liquid metals on crystals with a gap, this method's works of separation did worse than predicting no change. They are those of ideal, clean faces, and can be many times the measured ones, above all on diamond, SiC and nitrides. Our DFT code often warns that a k-mesh, which is shifted off Γ, lacks the crystal's symmetry. For 107 bulk crystals with that warning, the HSE06 gaps were within 0.1 eV of VASP's. Its effect on the slabs is untested.", "warnings": ["Nothing tests how far the two crystals would react in time, or whether this interface could be grown. Other faces, endings or oxygen contents can give very different values."], "substrate": {"formula": "Al2O3", "space_group": "R-3c", "lattice_lengths_A": [4.749, 4.749, 12.952], "face": "(0001)", "cells_in_the_ending": 1, "outer_planes_before_relaxing": "Al, O₃ at 0.8 Å, Al at 1.7 Å, Al at 2.2 Å", "on_the_relaxed_bare_face": "each element's outermost atom lies at a depth of 0.0 Å for Al and 0.2 Å for O", "hse06_gap_eV": 8.2, "r2scan_rvv10_gap_without_spin_orbit_coupling_eV": 7.18, "spin_orbit_coupling_included": false, "bare_ionisation_energy_eV": 7.6, "bare_electron_affinity_eV": -0.6}, "film": {"formula": "Nb4AlC3", "space_group": "P6_3/mmc", "lattice_lengths_A": [3.135, 3.135, 24.262], "face": "(0001)", "cells_in_the_ending": 1, "outer_planes_before_relaxing": "Nb, C at 1.2 Å, Nb at 2.5 Å", "on_the_relaxed_bare_face": "each element's outermost atom lies at a depth of 0.0 Å for Nb, 1.1 Å for C and 9.9 Å for Al", "note": "The lattice lengths are the unstrained crystal's, and the bare levels the strained film's.", "bare_work_function_eV": 4.61}, "fit": "7 cells of Nb₄AlC₃(0001) on 3 of Al₂O₃(0001), with [5-4-10] along [10-10], in 58.6 Å² and 176 atoms; the film is strained by −0.8% and −0.8% in the plane and +0.8% along its normal", "values": {"electron_barrier_eV": 4.08, "hole_barrier_eV": 4.11, "work_of_separation_J_per_m2": 1.57, "shortest_distance_across_A": 2.61, "interface_dipole_eV": 1.12}, "standard_errors": {}, "definitions": {"electron_barrier_eV": "The substrate's conduction edge less the Fermi level.", "hole_barrier_eV": "The Fermi level less the substrate's valence edge.", "work_of_separation_J_per_m2": "The energy to part the interface into two relaxed slabs, with the film still strained.", "shortest_distance_across_A": "The shortest distance between an atom of the substrate and one of the film.", "interface_dipole_eV": "How far joining raises the film's levels against the substrate's, from where a common vacuum level puts them."}, "search": ["the learned potential PET-MAD, with D3's dispersion, relaxed 64 placings of 2 pairs of endings, and has a work of separation of 1.76 J/m² for this one", "Al₂O₃ ends, before relaxing and in one cell of its face, in Al, O₃ at 0.8 Å, Al at 1.7 Å, Al at 2.2 Å", "Nb₄AlC₃ ends, before relaxing and in one cell of its face, in Nb, C at 1.2 Å, Nb at 2.5 Å"], "other_endings": ["in the same DFT with Nb₄AlC₃ ending in Al, Nb at 2.3 Å, which ranks 0.50 J/m² behind: electron barrier 4.15 eV, hole barrier 4.04 eV, dipole +0.74 eV and work of separation 1.12 J/m², with a bare work function of 4.29 eV for Nb₄AlC₃ and Al–O nearest across (its joined cell's furthest atom, of O, moved 0.57 Å)"], "bonding": "shortest distance across 2.61 Å (Nb–Al, the film's atom first); contacts within 1.17 times their covalent radii and 0.7 Å of both atoms' shortest: Nb–Al 10.2 per nm² at 2.61–2.93 Å, Nb–O 5.1 per nm² at 2.63–2.65 Å", "structure": {"cell_A": [[0.0, 8.226, 0.0], [-7.124, -4.113, 0.0], [0.0, 0.0, 40.96]], "symbols": "Al O O O Al Al O O O Al Al O O O Al Al O O O Al Al O O O Al Al O O O Al Al O O O Al Al O O O Al Al O O O Al Al O O O Al Al O O O Al Al O O O Al Al O O O Al Al O O O Al Al O O O Al Al O O O Al Al O O O Al Al O O O Al Al O O O Al Al O O O Al Al O O O Al Al O O O Al Al O O O Al Al O O O Al Al Nb C Nb C Nb C Nb Al Nb C Nb C Nb C Nb Al Nb C Nb C Nb C Nb Al Nb C Nb C Nb C Nb Al Nb C Nb C Nb C Nb Al Nb C Nb C Nb C Nb Al Nb C Nb C Nb C Nb", "substrate_atoms": 120, "positions_from_the_learned_potential_A": [[-4.75, 2.74, 6.59], [-3.95, 1.27, 6.78], [-3.87, 4.17, 6.78], [-1.68, 2.78, 6.78], [-2.37, 1.37, 7.67], [-7.12, 4.11, 7.93], [-3.11, 0.09, 8.93], [-0.9, 1.37, 8.93], [-3.11, 2.65, 8.93], [-4.75, 2.74, 9.8], [-2.37, 1.37, 10.26], [-4.02, 4.0, 11.11], [-6.2, 2.74, 11.11], [-4.02, 1.48, 11.11], [-2.37, 4.11, 11.94], [-4.75, 2.74, 12.43], [-3.1, 2.85, 13.27], [-5.67, 4.11, 13.27], [-0.73, 1.26, 13.27], [-2.37, 1.37, 14.1], [-4.75, 0.0, 14.59], [-1.65, 2.63, 15.42], [-3.83, 1.37, 15.42], [-1.65, 0.11, 15.42], [-4.75, 2.74, 16.26], [-2.37, 1.37, 16.75], [-5.48, 1.48, 17.58], [-3.29, 2.74, 17.58], [-5.48, 4.0, 17.58], [-2.37, 4.11, 18.4], [-4.74, 2.73, 18.9], [-4.0, 1.26, 19.8], [-3.85, 4.1, 19.74], [-1.63, 2.84, 19.74], [-2.36, 1.33, 20.73], [-4.75, 0.0, 21.11], [-3.16, -0.01, 22.01], [-0.87, 1.29, 21.86], [-2.94, 2.67, 21.9], [-4.63, 2.85, 22.34], [-7.12, -1.37, 6.59], [-6.32, -2.84, 6.78], [-6.25, 0.06, 6.78], [-4.05, -1.33, 6.78], [-4.75, 5.48, 7.67], [-2.37, 4.11, 7.93], [-5.49, 4.2, 8.93], [-3.27, 5.48, 8.93], [-5.49, -1.46, 8.93], [-7.12, -1.37, 9.8], [-4.75, -2.74, 10.26], [-6.4, -0.11, 11.11], [-1.45, 2.74, 11.11], [-6.4, -2.63, 11.11], [-4.75, -0.0, 11.94], [-7.12, -1.37, 12.43], [-5.48, -1.26, 13.27], [-0.92, 4.11, 13.27], [-3.1, 5.37, 13.27], [-4.75, 5.48, 14.1], [-7.12, 4.11, 14.59], [-4.02, -1.48, 15.42], [-6.2, -2.74, 15.42], [-4.02, 4.22, 15.42], [-0.0, 2.74, 16.26], [-4.75, 5.48, 16.75], [-0.73, 1.48, 17.58], [-5.67, -1.37, 17.58], [-0.73, 4.0, 17.58], [-4.75, -0.0, 18.45], [-7.12, -1.36, 18.9], [-6.38, -2.83, 19.73], [-6.21, 0.02, 19.79], [-4.03, -1.28, 19.8], [-4.79, -2.73, 20.72], [-0.0, 0.0, 20.95], [-5.57, 4.23, 21.85], [-3.34, 5.32, 21.9], [-5.54, -1.37, 22.01], [-0.15, 2.8, 22.34], [-2.37, -1.37, 6.59], [-1.57, 5.38, 6.78], [-1.5, 0.06, 6.78], [-6.43, 2.78, 6.78], [-7.12, 1.37, 7.67], [-4.75, -0.0, 7.93], [-0.74, 4.2, 8.93], [-5.65, 1.37, 8.93], [-0.74, 6.76, 8.93], [-2.37, 6.85, 9.8], [-0.0, 5.48, 10.26], [-1.65, -0.11, 11.11], [-3.83, -1.37, 11.11], [-1.65, 5.6, 11.11], [-0.0, 8.23, 11.94], [-2.37, 6.85, 12.43], [-0.73, 6.97, 13.27], [-3.29, -0.0, 13.27], [-5.48, 1.26, 13.27], [-0.0, 5.48, 14.1], [-2.37, 4.11, 14.59], [-6.4, 2.63, 15.42], [-1.45, 5.48, 15.42], [-6.4, 0.11, 15.42], [-2.37, 6.85, 16.26], [-7.12, 1.37, 16.75], [-3.1, 5.6, 17.58], [-0.92, 6.85, 17.58], [-3.1, -0.11, 17.58], [-0.0, 0.0, 18.39], [-2.39, -1.37, 18.9], [-1.65, 5.4, 19.74], [-1.48, 0.0, 19.73], [-6.39, 2.83, 19.73], [-7.09, 1.41, 20.73], [-2.37, 4.11, 20.94], [-0.84, 4.35, 21.9], [-5.53, 1.37, 22.01], [-0.67, 6.83, 21.86], [-2.34, 6.69, 22.34], [-5.42, 3.51, 34.37], [-7.12, 4.11, 32.15], [-6.78, 2.34, 30.96], [-5.42, 3.52, 29.66], [-7.11, 4.11, 28.31], [-6.77, 2.35, 26.97], [-5.44, 3.56, 25.6], [-7.11, 4.1, 24.38], [-2.37, 4.1, 34.37], [-4.06, 4.7, 32.15], [-3.72, 2.93, 30.96], [-2.37, 4.11, 29.66], [-4.06, 4.73, 28.32], [-3.75, 3.01, 26.96], [-2.37, 4.11, 25.54], [-4.05, 4.77, 24.4], [-3.39, 1.16, 34.37], [-5.08, 1.76, 32.15], [-4.74, -0.01, 30.96], [-3.38, 1.17, 29.66], [-5.07, 1.77, 28.31], [-4.74, -0.01, 27.0], [-3.41, 1.27, 25.72], [-5.15, 1.7, 24.58], [-6.44, 0.58, 34.37], [-1.01, 5.28, 32.15], [-0.67, 3.52, 30.96], [-6.44, 0.58, 29.66], [-0.98, 5.26, 28.31], [-0.72, 3.46, 26.96], [-6.51, 0.51, 25.72], [-0.95, 5.23, 24.39], [-0.33, 1.75, 34.37], [-2.03, 2.35, 32.15], [-1.69, 0.58, 30.96], [-0.33, 1.76, 29.66], [-2.05, 2.33, 28.32], [-1.68, 0.57, 26.97], [-0.36, 1.72, 25.59], [-2.1, 2.32, 24.39], [-1.35, 7.04, 34.37], [-3.05, -0.59, 32.15], [-2.71, 5.87, 30.96], [-1.35, 7.05, 29.66], [-3.03, -0.61, 28.31], [-2.63, 5.86, 26.96], [-1.31, 7.04, 25.6], [-3.06, -0.5, 24.58], [-4.4, -1.77, 34.37], [-6.1, -1.18, 32.15], [-5.76, -2.94, 30.96], [-4.4, -1.77, 29.66], [-6.12, -1.18, 28.31], [-5.77, -2.94, 26.97], [-4.31, -1.8, 25.71], [-6.01, -1.21, 24.58]], "relaxed_positions_A": [[-4.75, 2.74, 6.59], [-3.95, 1.27, 6.78], [-3.87, 4.17, 6.78], [-1.68, 2.78, 6.78], [-2.37, 1.37, 7.67], [-7.12, 4.11, 7.93], [-3.11, 0.09, 8.93], [-0.9, 1.37, 8.93], [-3.11, 2.65, 8.93], [-4.75, 2.74, 9.8], [-2.37, 1.37, 10.26], [-4.02, 4.0, 11.11], [-6.2, 2.74, 11.11], [-4.02, 1.48, 11.11], [-2.37, 4.11, 11.94], [-4.75, 2.74, 12.43], [-3.1, 2.85, 13.27], [-5.67, 4.11, 13.27], [-0.73, 1.26, 13.27], [-2.37, 1.37, 14.1], [-4.75, 0.0, 14.59], [-1.65, 2.63, 15.42], [-3.83, 1.37, 15.42], [-1.65, 0.11, 15.42], [-4.75, 2.74, 16.26], [-2.37, 1.37, 16.75], [-5.48, 1.48, 17.58], [-3.29, 2.74, 17.58], [-5.48, 4.0, 17.58], [-2.37, 4.11, 18.41], [-4.74, 2.74, 18.9], [-4.0, 1.26, 19.8], [-3.85, 4.11, 19.75], [-1.63, 2.84, 19.74], [-2.37, 1.33, 20.73], [-4.75, 0.0, 21.14], [-3.17, -0.02, 22.04], [-0.88, 1.27, 21.82], [-2.97, 2.67, 21.9], [-4.64, 2.87, 22.34], [-7.12, -1.37, 6.59], [-6.32, -2.84, 6.78], [-6.25, 0.06, 6.78], [-4.05, -1.33, 6.78], [-4.75, 5.48, 7.67], [-2.37, 4.11, 7.93], [-5.49, 4.2, 8.93], [-3.27, 5.48, 8.93], [-5.49, -1.46, 8.93], [-7.12, -1.37, 9.8], [-4.75, -2.74, 10.26], [-6.4, -0.11, 11.11], [-1.45, 2.74, 11.11], [-6.4, -2.63, 11.11], [-4.75, 0.0, 11.94], [-7.12, -1.37, 12.43], [-5.48, -1.26, 13.27], [-0.92, 4.11, 13.27], [-3.1, 5.37, 13.27], [-4.75, 5.48, 14.1], [-7.12, 4.11, 14.59], [-4.02, -1.48, 15.42], [-6.2, -2.74, 15.42], [-4.02, 4.22, 15.42], [0.0, 2.74, 16.26], [-4.75, 5.48, 16.75], [-0.73, 1.48, 17.58], [-5.67, -1.37, 17.58], [-0.73, 4.0, 17.58], [-4.75, 0.0, 18.46], [-7.12, -1.36, 18.9], [-6.38, -2.83, 19.72], [-6.21, 0.02, 19.8], [-4.03, -1.28, 19.8], [-4.78, -2.73, 20.74], [0.0, -0.0, 20.94], [-5.57, 4.24, 21.84], [-3.32, 5.35, 21.91], [-5.56, -1.36, 22.04], [-0.17, 2.75, 22.34], [-2.37, -1.37, 6.59], [-1.57, 5.38, 6.78], [-1.5, 0.06, 6.78], [-6.43, 2.78, 6.78], [-7.12, 1.37, 7.67], [-4.75, -0.0, 7.93], [-0.74, 4.2, 8.93], [-5.65, 1.37, 8.93], [-0.74, 6.76, 8.93], [-2.37, 6.85, 9.8], [-0.0, 5.48, 10.26], [-1.65, -0.11, 11.11], [-3.83, -1.37, 11.11], [-1.65, 5.6, 11.11], [0.0, 8.23, 11.94], [-2.37, 6.85, 12.43], [-0.73, 6.97, 13.27], [-3.29, 0.0, 13.27], [-5.48, 1.26, 13.27], [0.0, 5.48, 14.1], [-2.37, 4.11, 14.59], [-6.4, 2.63, 15.42], [-1.45, 5.48, 15.42], [-6.4, 0.11, 15.42], [-2.37, 6.85, 16.26], [-7.12, 1.37, 16.75], [-3.1, 5.6, 17.58], [-0.92, 6.85, 17.58], [-3.1, -0.11, 17.58], [-0.0, -0.0, 18.39], [-2.38, -1.37, 18.9], [-1.64, 5.39, 19.74], [-1.48, 0.0, 19.72], [-6.38, 2.83, 19.72], [-7.1, 1.4, 20.73], [-2.37, 4.11, 20.96], [-0.83, 4.32, 21.91], [-5.52, 1.38, 22.04], [-0.67, 6.82, 21.82], [-2.31, 6.71, 22.33], [-5.45, 3.52, 34.42], [-7.15, 4.12, 32.2], [-6.81, 2.35, 31.02], [-5.45, 3.53, 29.71], [-7.15, 4.12, 28.36], [-6.81, 2.35, 27.02], [-5.47, 3.55, 25.69], [-7.15, 4.13, 24.49], [-2.4, 4.11, 34.42], [-4.09, 4.7, 32.2], [-3.75, 2.94, 31.02], [-2.4, 4.12, 29.71], [-4.1, 4.71, 28.38], [-3.75, 2.96, 27.02], [-2.4, 4.12, 25.67], [-4.08, 4.73, 24.52], [-3.42, 1.17, 34.42], [-5.11, 1.77, 32.2], [-4.77, 0.0, 31.02], [-3.42, 1.18, 29.71], [-5.12, 1.77, 28.38], [-4.77, 0.01, 27.06], [-3.44, 1.23, 25.74], [-5.16, 1.73, 24.63], [-6.47, 0.59, 34.42], [-1.04, 5.29, 32.2], [-0.7, 3.53, 31.02], [-6.47, 0.59, 29.71], [-1.04, 5.29, 28.38], [-0.72, 3.53, 27.02], [-6.51, 0.55, 25.75], [-1.03, 5.26, 24.51], [-0.36, 1.76, 34.42], [-2.06, 2.35, 32.2], [-1.72, 0.59, 31.02], [-0.36, 1.77, 29.71], [-2.07, 2.35, 28.38], [-1.73, 0.6, 27.02], [-0.37, 1.76, 25.7], [-2.09, 2.36, 24.52], [-1.38, 7.05, 34.42], [-3.08, -0.58, 32.2], [-2.74, 5.88, 31.02], [-1.38, 7.06, 29.71], [-3.07, -0.59, 28.38], [-2.73, 5.87, 27.02], [-1.36, 7.06, 25.69], [-3.09, -0.53, 24.62], [-4.43, -1.76, 34.42], [-6.13, -1.17, 32.2], [-5.79, -2.93, 31.02], [-4.43, -1.76, 29.71], [-6.14, -1.17, 28.38], [-5.78, -2.93, 27.02], [-4.38, -1.76, 25.74], [-6.07, -1.18, 24.63]], "largest_force_eV_per_A": 0.065}, "run_times": ["structure search with the learned potential PET-MAD and D3 (176 atoms): 395 s on 16 vCPUs (Intel Xeon).", "r²SCAN+rVV10 potentials and edges of a bulk crystal in our DFT code (10 atoms): 8 s on 16 vCPUs (AMD EPYC).", "HSE06 band edges of a bulk crystal in our DFT code (10 atoms): 20 s on 16 vCPUs (Intel Xeon).", "r²SCAN+rVV10 relaxation of a slab in our DFT code, 5 runs (56 to 176 atoms): 31 to 586 s each on 16 vCPUs (AMD EPYC, Intel Xeon).", "r²SCAN+rVV10 single point of a slab in our DFT code, 2 runs (176 atoms): 198 to 267 s each on 60 vCPUs (AMD EPYC).", "r²SCAN+rVV10 single point of a slab in our DFT code, 3 runs (56 to 120 atoms): 58 to 224 s each on 16 vCPUs (AMD EPYC, Intel Xeon)."]}